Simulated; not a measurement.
{"subject": "Diffusion of Rh along the (10-11)[1-210] symmetric tilt boundary of Ru (hcp)", "series": ["Solutes and the host's own atoms diffusing along the (10-11)[1-210] symmetric tilt boundary of Ru (hcp), in which the moving element changes", "Diffusion of Rh along grain boundaries of Ru (hcp), in which the boundary changes", "Diffusion of Rh along the (10-11)[1-210] symmetric tilt boundary of metals, in which the host changes"], "method": "Plane-wave PAW r²SCAN, at a cutoff of 450 eV, with no spin–orbit coupling, zero-point energy, tunnelling or entropy. The periodic cell has 140 sites and one defect, 8.3 Å from its images. Its size is fixed, as are the atoms at its second boundary, 14.4 Å away. The perfect crystal's cell has 96 sites, and meshes that are about as dense. A learned potential proposed the defect's forms and the hops between them, some of several atoms at once, within about 4.5 Å of the boundary. An optimiser of ours then relaxed on r²SCAN's forces the forms that might be lowest, and the forms and saddles of the lowest routes, aiming at 0.03 eV/Å, on 6 k-points and with a Gaussian smearing of 0.25 eV. Those runs had no spin. It passed by those of the host's hops that the potential, corrected by the case's DFT results, put about 0.3 eV or more under their route's top. Hops in which atoms pass from site to site in a ring round the cell were left out. Each relaxed hop was traced from end to end, in steps that move no atom by more than about 1 Å, so a short one may have no points but its ends and its top. No frequencies were calculated. Each energy is a single point on 29 k-points, with a search for lower electronic states, extrapolated from a smearing of 0.15 eV. There the program solves a few k-points and interpolates to the rest, and the search's trials take a coarser mesh. The other methods are such single points on r²SCAN's deciding structures, on 29 k-points, scaled to their own volume of Ru: PBEsol (360 eV, lengths × 0.9954) and RPBE (360 eV, lengths × 1.0116). Lengths, charges and moments are r²SCAN's. A route is a chain of hops that carries Rh on without end, at least partly along the named direction, and its migration barrier is its highest point over that defect's lowest form. A guest and its vacancy or extra atom travel together, within about half the cell's width, so routes on which they part are left out. Each activation energy counts from the lowest state in its own cell, so where the boundary binds the mover it can have a higher one than the crystal and still carry more. An activation energy adds the cost of forming that defect from the lowest state of Rh in the same cell, with the host's atoms taken from or given to the perfect crystal.", "known_errors": "In random cases without a gap, a second search, twice as hard and on another potential, changed the easiest direction's value by 0.03 eV on average (2% of the mean value), and by over 0.1 eV in 4 of 32, and the other direction's by 0.02 eV on average (1% of the mean value), and by over 0.1 eV in 3 of 32. In tests, mostly of metals' grain boundaries, a new search in a cell of about twice the area changed the easiest direction's value by 0.15 eV on average (8% of the mean value), and by over 0.1 eV in 7 of 12, and the other direction's by 0.13 eV on average (6% of the mean value), and by over 0.1 eV in 3 of 11. One ordered boundary or interface at 0 K isn't a real one, which is more disordered and has many routes.", "lab_check": "This sort missed its lab check, of activation energies in metals. Differences between guests in one metal were off by 0.41 eV, or 148% of their measured size. Differences between metals' self-diffusion were off by 0.50 eV, or 54% of their measured size. Most guests' measurements are of the triple product, which includes segregation, and were compared with the route's top over the guest in the perfect crystal. The median of three of our higher-energy boundaries stood for a polycrystal. Each was taken in its easiest direction, though a real polycrystal needs the harder ones too.", "clean_boundary": {"method": "r²SCAN", "crystal": "hcp", "disorientation_deg": 57.59, "energy_J_m2": 0.591, "excess_volume_A": 0.06, "work_of_separation_J_m2": 5.73, "roomiest_hole_radius_A": 1.89, "roomiest_hole_radius_in_the_bulk_A": 1.89, "repeat_in_coincidence_cells": 1, "found_by": "A search of 1,969 trials on interatomic potentials, ranked by the learned PET-MAD, varied the grains' slide, the boundary's number of atoms and its repeat, at the crystal's composition. r²SCAN relaxed the lowest candidates, and this is the lowest of those that ended soundly, or the simplest that ties with it."}, "in_the_perfect_crystal": [{"defect": "Rh on a site", "searched": {"PET-MAD": {"starts": 5, "forms": 1}, "r²SCAN": {"forms": 1}}, "forms": [{"form": "A", "Rh": {"neighbours_A": {"Ru": [2.65, 2.65, 2.65, 2.65, 2.65, 2.65, 2.71, 2.71, 2.71, 2.71, 2.71, 2.71]}, "next_atom_beyond_those_A": 3.78, "Voronoi_volume_A3": 13.6, "from_the_nearest_Ru_site_A": 0.0, "Bader_charge_e": -0.23}, "over_the_lowest_form_eV": {"r²SCAN": 0.0}}], "lowest_form_over_the_lowest_state_of_Rh_here_eV": {"r²SCAN": 0.0, "PBEsol": 0.0, "RPBE": 0.0}}, {"defect": "Rh in place of Ru, with one Ru vacancy", "searched": {"PET-MAD": {"starts": 40, "forms": 10, "paths": 33}, "r²SCAN": {"forms": 8, "paths": 3, "further_tops_looked_at": 3}}, "forms": [{"form": "A", "Rh": {"neighbours_A": {"Ru": [2.64, 2.64, 2.65, 2.65, 2.66, 2.66, 2.69, 2.7, 2.72, 2.72, 2.74]}, "next_atom_beyond_those_A": 3.75, "Voronoi_volume_A3": 14.6, "from_the_nearest_Ru_site_A": 0.02, "Bader_charge_e": -0.23}, "emptiest_Ru_site_before_it_was_emptied": {"neighbours_A": {"Ru": [2.64, 2.64, 2.64, 2.64, 2.64, 2.64, 2.7, 2.7, 2.7, 2.7, 2.7, 2.7]}, "next_atom_beyond_those_A": 3.78, "Voronoi_volume_A3": 13.5}, "nearest_atom_to_that_site_now_A": 2.61, "Rh_to_that_A": 2.69, "over_the_lowest_form_eV": {"r²SCAN": 0.0}}, {"form": "B", "Rh": {"neighbours_A": {"Ru": [2.64, 2.64, 2.64, 2.65, 2.65, 2.65, 2.7, 2.7, 2.7, 2.7, 2.7, 2.7]}, "next_atom_beyond_those_A": 3.78, "Voronoi_volume_A3": 13.5, "from_the_nearest_Ru_site_A": 0.0, "Bader_charge_e": -0.23}, "emptiest_Ru_site_before_it_was_emptied": {"neighbours_A": {"Ru": [2.64, 2.64, 2.64, 2.64, 2.64, 2.64, 2.7, 2.7, 2.7, 2.7, 2.7, 2.7]}, "next_atom_beyond_those_A": 3.78, "Voronoi_volume_A3": 13.5}, "nearest_atom_to_that_site_now_A": 2.59, "Rh_to_that_A": 4.26, "over_the_lowest_form_eV": {"r²SCAN": 0.07}}, {"form": "C", "Rh": {"neighbours_A": {"Ru": [2.65, 2.65, 2.65, 2.65, 2.65, 2.66, 2.71, 2.71, 2.71, 2.71, 2.71, 2.71]}, "next_atom_beyond_those_A": 3.78, "Voronoi_volume_A3": 13.6, "from_the_nearest_Ru_site_A": 0.0, "Bader_charge_e": -0.22}, "emptiest_Ru_site_before_it_was_emptied": {"neighbours_A": {"Ru": [2.64, 2.64, 2.64, 2.64, 2.64, 2.64, 2.7, 2.7, 2.7, 2.7, 2.7, 2.7]}, "next_atom_beyond_those_A": 3.78, "Voronoi_volume_A3": 13.5}, "nearest_atom_to_that_site_now_A": 2.61, "Rh_to_that_A": 4.68, "over_the_lowest_form_eV": {"r²SCAN": 0.09}}, {"form": "D", "Rh": {"neighbours_A": {"Ru": [2.65, 2.65, 2.65, 2.65, 2.65, 2.65, 2.7, 2.7, 2.71, 2.71, 2.72, 2.72]}, "next_atom_beyond_those_A": 3.77, "Voronoi_volume_A3": 13.6, "from_the_nearest_Ru_site_A": 0.01, "Bader_charge_e": -0.22}, "emptiest_Ru_site_before_it_was_emptied": {"neighbours_A": {"Ru": [2.64, 2.64, 2.64, 2.64, 2.64, 2.64, 2.7, 2.7, 2.7, 2.7, 2.7, 2.7]}, "next_atom_beyond_those_A": 3.78, "Voronoi_volume_A3": 13.5}, "nearest_atom_to_that_site_now_A": 2.61, "Rh_to_that_A": 4.69, "over_the_lowest_form_eV": {"r²SCAN": 0.11}}], "lowest_form_over_the_lowest_state_of_Rh_here_eV": {"r²SCAN": 2.76, "PBEsol": 2.99, "RPBE": 2.59}, "main_hops": [{"hop": 1, "between_forms": ["A", "A"], "atoms_that_move_A": [["Rh", 2.67]], "Rh_at_the_top": {"neighbours_A": {"Ru": [2.4, 2.46, 2.46, 2.57, 2.8, 2.8, 2.81, 2.81]}, "next_atom_beyond_those_A": 3.47, "Voronoi_volume_A3": 16.8, "Bader_charge_e": -0.12}, "top_over_its_two_ends_eV": {"r²SCAN": [2.26, 2.26]}, "top_over_the_lowest_form_eV": {"r²SCAN": 2.26}}, {"hop": 2, "between_forms": ["A", "A"], "atoms_that_move_A": [["Ru", 2.69]], "Ru_at_the_top": {"neighbours_A": {"Ru": [2.37, 2.44, 2.44, 2.8, 2.8, 2.8, 2.8], "Rh": [2.57]}, "next_atom_beyond_those_A": 3.47, "Voronoi_volume_A3": 16.7, "Bader_charge_e": 0.12}, "top_over_its_two_ends_eV": {"r²SCAN": [2.32, 2.32]}, "top_over_the_lowest_form_eV": {"r²SCAN": 2.32}}, {"hop": 3, "between_forms": ["A", "D"], "atoms_that_move_A": [["Ru", 2.68]], "Ru_at_the_top": {"neighbours_A": {"Ru": [2.39, 2.44, 2.44, 2.55, 2.8, 2.81, 2.82, 2.82]}, "next_atom_beyond_those_A": 3.47, "Voronoi_volume_A3": 16.8, "Bader_charge_e": 0.09}, "top_over_its_two_ends_eV": {"r²SCAN": [2.4, 2.29]}, "top_over_the_lowest_form_eV": {"r²SCAN": 2.4}}], "lowest_route_in_any_direction": {"hops_in_a_repeat": 5, "repeat_A": 2.7, "highest_hop": 3, "migration_barrier_eV": {"r²SCAN": 2.4, "PBEsol": 2.47, "RPBE": 2.2}}}, {"defect": "Rh as an interstitial, or on a site beside an interstitial Ru atom", "not_calculated": "The learned potential put this defect's forms, and any routes that it found, over 1 eV above another's."}], "at_the_boundary": [{"defect": "Rh on a site", "searched": {"PET-MAD": {"starts": 22, "forms": 6}, "r²SCAN": {"forms": 6}}, "forms": [{"form": "A", "Rh": {"height_A": 1.89, "neighbours_A": {"Ru": [2.62, 2.62, 2.62, 2.69, 2.7, 2.7, 2.71, 2.71, 2.72, 2.72, 2.75, 2.75]}, "next_atom_beyond_those_A": 3.74, "Voronoi_volume_A3": 13.8, "from_the_nearest_Ru_site_A": 0.02, "Bader_charge_e": -0.24}, "over_the_lowest_form_eV": {"r²SCAN": 0.0}}, {"form": "B", "Rh": {"height_A": 4.3, "neighbours_A": {"Ru": [2.65, 2.65, 2.65, 2.66, 2.66, 2.69, 2.69, 2.69, 2.71, 2.71, 2.72, 2.72]}, "next_atom_beyond_those_A": 3.77, "Voronoi_volume_A3": 13.7, "from_the_nearest_Ru_site_A": 0.01, "Bader_charge_e": -0.23}, "over_the_lowest_form_eV": {"r²SCAN": 0.04}}], "lowest_form_over_the_lowest_state_of_Rh_here_eV": {"r²SCAN": 0.0, "PBEsol": 0.0, "RPBE": 0.0}}, {"defect": "Rh in place of Ru, with one Ru vacancy", "searched": {"PET-MAD": {"starts": 134, "forms": 110, "paths": 295}, "r²SCAN": {"forms": 19, "paths": 12, "further_tops_looked_at": 10}}, "forms": [{"form": "A", "Rh": {"height_A": 2.14, "neighbours_A": {"Ru": [2.61, 2.66, 2.66, 2.7, 2.7, 2.71, 2.71, 2.76, 2.76, 2.77, 2.78]}, "next_atom_beyond_those_A": 3.59, "Voronoi_volume_A3": 15.3, "from_the_nearest_Ru_site_A": 0.14, "Bader_charge_e": -0.21}, "emptiest_Ru_site_before_it_was_emptied": {"height_A": 0.0, "neighbours_A": {"Ru": [2.53, 2.53, 2.61, 2.61, 2.61, 2.61, 2.62, 2.62, 2.62, 2.7, 2.7]}, "next_atom_beyond_those_A": 3.7, "Voronoi_volume_A3": 13.0}, "nearest_atom_to_that_site_now_A": 2.39, "Rh_to_that_A": 2.39, "over_the_lowest_form_eV": {"r²SCAN": 0.0}}, {"form": "B", "Rh": {"height_A": 1.86, "neighbours_A": {"Ru": [2.59, 2.63, 2.66, 2.68, 2.68, 2.69, 2.72, 2.72, 2.72, 2.72, 2.72]}, "next_atom_beyond_those_A": 3.73, "Voronoi_volume_A3": 14.7, "from_the_nearest_Ru_site_A": 0.03, "Bader_charge_e": -0.24}, "emptiest_Ru_site_before_it_was_emptied": {"height_A": 0.0, "neighbours_A": {"Ru": [2.53, 2.53, 2.61, 2.61, 2.61, 2.61, 2.62, 2.62, 2.62, 2.7, 2.7]}, "next_atom_beyond_those_A": 3.7, "Voronoi_volume_A3": 13.0}, "nearest_atom_to_that_site_now_A": 2.41, "Rh_to_that_A": 2.59, "over_the_lowest_form_eV": {"r²SCAN": 0.03}}, {"form": "C", "Rh": {"height_A": 0.0, "neighbours_A": {"Ru": [2.6, 2.62, 2.66, 2.69, 2.69, 2.77, 2.77, 2.79, 2.79, 2.79, 2.89, 2.89]}, "next_atom_beyond_those_A": 3.76, "Voronoi_volume_A3": 15.0, "from_the_nearest_Ru_site_A": 0.07, "Bader_charge_e": -0.22}, "emptiest_Ru_site_before_it_was_emptied": {"height_A": 0.0, "neighbours_A": {"Ru": [2.53, 2.53, 2.61, 2.61, 2.61, 2.61, 2.62, 2.62, 2.62, 2.7, 2.7]}, "next_atom_beyond_those_A": 3.7, "Voronoi_volume_A3": 13.0}, "nearest_atom_to_that_site_now_A": 2.42, "Rh_to_that_A": 2.55, "over_the_lowest_form_eV": {"r²SCAN": 0.08}}, {"form": "D", "Rh": {"height_A": 2.26, "neighbours_A": {"Ru": [2.52, 2.62, 2.63, 2.64, 2.69, 2.69, 2.69, 2.71, 2.71, 2.72, 2.88, 2.89]}, "next_atom_beyond_those_A": 3.71, "Voronoi_volume_A3": 13.8, "from_the_nearest_Ru_site_A": 0.02, "Bader_charge_e": -0.22}, "emptiest_Ru_site_before_it_was_emptied": {"height_A": 0.0, "neighbours_A": {"Ru": [2.53, 2.53, 2.61, 2.61, 2.61, 2.61, 2.62, 2.62, 2.62, 2.7, 2.7]}, "next_atom_beyond_those_A": 3.7, "Voronoi_volume_A3": 13.0}, "nearest_atom_to_that_site_now_A": 2.41, "Rh_to_that_A": 4.6, "over_the_lowest_form_eV": {"r²SCAN": 0.11}}, {"form": "E", "Rh": {"height_A": 2.27, "neighbours_A": {"Ru": [2.52, 2.63, 2.64, 2.65, 2.68, 2.68, 2.69, 2.69, 2.71, 2.72, 2.91, 2.91]}, "next_atom_beyond_those_A": 3.68, "Voronoi_volume_A3": 13.9, "from_the_nearest_Ru_site_A": 0.02, "Bader_charge_e": -0.23}, "emptiest_Ru_site_before_it_was_emptied": {"height_A": 0.0, "neighbours_A": {"Ru": [2.53, 2.53, 2.61, 2.61, 2.61, 2.61, 2.62, 2.62, 2.62, 2.7, 2.7]}, "next_atom_beyond_those_A": 3.7, "Voronoi_volume_A3": 13.0}, "nearest_atom_to_that_site_now_A": 2.41, "Rh_to_that_A": 3.69, "over_the_lowest_form_eV": {"r²SCAN": 0.14}}, {"form": "F", "Rh": {"height_A": 2.28, "neighbours_A": {"Ru": [2.51, 2.61, 2.62, 2.64, 2.67, 2.71, 2.71, 2.74, 2.75, 2.91, 2.92]}, "next_atom_beyond_those_A": 3.58, "Voronoi_volume_A3": 15.1, "from_the_nearest_Ru_site_A": 0.05, "Bader_charge_e": -0.21}, "emptiest_Ru_site_before_it_was_emptied": {"height_A": 2.28, "neighbours_A": {"Ru": [2.53, 2.61, 2.63, 2.63, 2.68, 2.68, 2.68, 2.68, 2.7, 2.7, 2.89, 2.89]}, "next_atom_beyond_those_A": 3.7, "Voronoi_volume_A3": 13.7}, "nearest_atom_to_that_site_now_A": 2.4, "Rh_to_that_A": 2.66, "over_the_lowest_form_eV": {"r²SCAN": 0.57}}, {"form": "G", "Rh": {"height_A": 0.07, "neighbours_A": {"Ru": [2.52, 2.58, 2.58, 2.59, 2.61, 2.62, 2.63, 2.66, 2.69, 2.75]}, "next_atom_beyond_those_A": 3.62, "Voronoi_volume_A3": 14.4, "from_the_nearest_Ru_site_A": 0.11, "Bader_charge_e": -0.24}, "emptiest_Ru_site_before_it_was_emptied": {"height_A": 1.88, "neighbours_A": {"Ru": [2.61, 2.61, 2.61, 2.67, 2.68, 2.68, 2.7, 2.7, 2.72, 2.72, 2.72, 2.72]}, "next_atom_beyond_those_A": 3.76, "Voronoi_volume_A3": 13.6}, "nearest_atom_to_that_site_now_A": 2.5, "Rh_to_that_A": 2.5, "over_the_lowest_form_eV": {"r²SCAN": 0.64}}, {"form": "H", "Rh": {"height_A": 2.27, "neighbours_A": {"Ru": [2.54, 2.61, 2.63, 2.64, 2.69, 2.7, 2.7, 2.71, 2.72, 2.74, 2.89, 2.9]}, "next_atom_beyond_those_A": 3.7, "Voronoi_volume_A3": 13.9, "from_the_nearest_Ru_site_A": 0.01, "Bader_charge_e": -0.23}, "emptiest_Ru_site_before_it_was_emptied": {"height_A": 1.88, "neighbours_A": {"Ru": [2.61, 2.61, 2.61, 2.67, 2.68, 2.68, 2.7, 2.7, 2.72, 2.72, 2.72, 2.72]}, "next_atom_beyond_those_A": 3.76, "Voronoi_volume_A3": 13.6}, "nearest_atom_to_that_site_now_A": 2.5, "Rh_to_that_A": 3.75, "over_the_lowest_form_eV": {"r²SCAN": 0.72}}], "lowest_form_over_the_lowest_state_of_Rh_here_eV": {"r²SCAN": 1.85, "PBEsol": 2.03, "RPBE": 1.75}, "main_hops": [{"hop": 1, "between_forms": ["F", "F"], "atoms_that_move_A": [["Rh", 2.62]], "Rh_at_the_top": {"height_A": 2.09, "neighbours_A": {"Ru": [2.46, 2.56, 2.57, 2.58, 2.58, 2.68, 2.71, 2.78]}, "next_atom_beyond_those_A": 3.33, "Voronoi_volume_A3": 16.6, "Bader_charge_e": -0.16}, "top_over_its_two_ends_eV": {"r²SCAN": [1.1, 1.1]}, "top_over_the_lowest_form_eV": {"r²SCAN": 1.68}}, {"hop": 2, "between_forms": ["E", "F"], "atoms_that_move_A": [["Ru", 2.28]], "Ru_at_the_top": {"height_A": 0.99, "neighbours_A": {"Ru": [2.51, 2.52, 2.53, 2.53]}, "next_atom_beyond_those_A": 2.85, "Voronoi_volume_A3": 16.9, "Bader_charge_e": 0.03}, "top_over_its_two_ends_eV": {"r²SCAN": [1.81, 1.37]}, "top_over_the_lowest_form_eV": {"r²SCAN": 1.95}}, {"hop": 3, "between_forms": ["B", "G"], "atoms_that_move_A": [["Rh", 2.48]], "Rh_at_the_top": {"height_A": 0.77, "neighbours_A": {"Ru": [2.38, 2.46, 2.48, 2.54, 2.75, 2.86, 2.92, 2.93]}, "next_atom_beyond_those_A": 3.42, "Voronoi_volume_A3": 16.8, "Bader_charge_e": -0.14}, "top_over_its_two_ends_eV": {"r²SCAN": [2.38, 1.77]}, "top_over_the_lowest_form_eV": {"r²SCAN": 2.41}}, {"hop": 4, "between_forms": ["one that isn't listed", "D"], "atoms_that_move_A": [["Ru", 2.48]], "Ru_at_the_top": {"height_A": 0.8, "neighbours_A": {"Ru": [2.37, 2.45, 2.46, 2.52, 2.76, 2.86, 2.91, 2.92]}, "next_atom_beyond_those_A": 3.41, "Voronoi_volume_A3": 16.6, "Bader_charge_e": 0.08}, "top_over_the_lowest_form_eV": {"r²SCAN": 2.43}}, {"hop": 5, "between_forms": ["B", "one that isn't listed"], "atoms_that_move_A": [["Ru", 2.5]], "Ru_at_the_top": {"height_A": 0.77, "neighbours_A": {"Ru": [2.35, 2.46, 2.46, 2.74, 2.85, 2.9, 2.91], "Rh": [2.55]}, "next_atom_beyond_those_A": 3.44, "Voronoi_volume_A3": 16.6, "Bader_charge_e": 0.1}, "top_over_the_lowest_form_eV": {"r²SCAN": 2.46}}, {"hop": 6, "between_forms": ["one that isn't listed", "one that isn't listed"], "atoms_that_move_A": [["Ru", 2.48]], "Ru_at_the_top": {"height_A": 0.79, "neighbours_A": {"Ru": [2.37, 2.45, 2.46, 2.52, 2.75, 2.84, 2.92, 2.92]}, "next_atom_beyond_those_A": 3.44, "Voronoi_volume_A3": 16.6, "Bader_charge_e": 0.07}, "top_over_the_lowest_form_eV": {"r²SCAN": 2.49}}, {"hop": 7, "between_forms": ["D", "H"], "atoms_that_move_A": [["Ru", 2.49]], "Ru_at_the_top": {"height_A": 0.78, "neighbours_A": {"Ru": [2.37, 2.44, 2.47, 2.51, 2.74, 2.84, 2.93, 2.94]}, "next_atom_beyond_those_A": 3.43, "Voronoi_volume_A3": 16.6, "Bader_charge_e": 0.07}, "top_over_its_two_ends_eV": {"r²SCAN": [2.41, 1.8]}, "top_over_the_lowest_form_eV": {"r²SCAN": 2.52}}], "lowest_route_along_[1-210]": {"hops_in_a_repeat": 7, "repeat_A": {"[1-210]": 2.7, "[10-1-2]": 0.0}, "highest_hop": 2, "migration_barrier_eV": {"r²SCAN": 1.95, "PBEsol": 1.99, "RPBE": 1.78}}, "lowest_route_along_[10-1-2]": {"hops_in_a_repeat": 18, "repeat_A": {"[1-210]": 1.35, "[10-1-2]": 4.86}, "highest_hop": 7, "migration_barrier_eV": {"r²SCAN": 2.52, "PBEsol": 2.59, "RPBE": 2.31}}}, {"defect": "Rh as an interstitial, or on a site beside an interstitial Ru atom", "not_calculated": "The learned potential put this defect's forms, and any routes that it found, over 1 eV above another's."}], "result": {"in the perfect crystal": {"carried_in_r²SCAN_by": "Rh in place of Ru, with one Ru vacancy", "activation_energy_eV": {"r²SCAN": 5.16, "PBEsol": 5.46, "RPBE": 4.8}}, "along [1-210]": {"carried_in_r²SCAN_by": "Rh in place of Ru, with one Ru vacancy", "activation_energy_eV": {"r²SCAN": 3.8, "PBEsol": 4.02, "RPBE": 3.53}}, "along [10-1-2]": {"carried_in_r²SCAN_by": "Rh in place of Ru, with one Ru vacancy", "activation_energy_eV": {"r²SCAN": 4.37, "PBEsol": 4.62, "RPBE": 4.06}}, "segregation_energy_eV_negative_if_bound": {"r²SCAN": -0.03, "PBEsol": -0.03, "RPBE": -0.03}, "easiest_top_over_the_lowest_state_in_the_perfect_crystal_eV": {"r²SCAN": 3.77, "PBEsol": 3.99, "RPBE": 3.5}, "easiest_direction_less_the_perfect_crystal_eV": {"r²SCAN": -1.36, "PBEsol": -1.44, "RPBE": -1.27}, "agreement": "The methods agree on the sign. In r²SCAN, PBEsol and RPBE the activation energy is lower along the boundary. They span 0.17 eV, or 12% of the largest.", "with_the_segregation_energy_counted": {"about": "That difference plus the segregation energy is the change in the activation energy of the flux of Rh, while it's dilute and in equilibrium with the perfect crystal. A strongly bound one soon fills its sites, and then gains less.", "easiest_direction_less_the_perfect_crystal_eV": {"r²SCAN": -1.39, "PBEsol": -1.47, "RPBE": -1.3}, "agreement": "The methods agree on the sign. In r²SCAN, PBEsol and RPBE that flux has a lower activation energy along the boundary. They span 0.17 eV, or 12% of the largest."}, "log10_rates": {"about": "The common logarithm of (kT/h) exp(−E/kT), per second, with that activation energy as E. The prefactor is assumed, and entropies and correlation are left out, so it may be off by a few powers of ten.", "at_100_C": {"easiest direction": {"r²SCAN": -38.4, "PBEsol": -41.4, "RPBE": -34.8, "spread": 6.6}, "perfect crystal": {"r²SCAN": -56.8, "PBEsol": -60.9, "RPBE": -51.9, "spread": 9.0}}, "at_400_C": {"easiest direction": {"r²SCAN": -15.3, "PBEsol": -17.0, "RPBE": -13.3, "spread": 3.7}, "perfect crystal": {"r²SCAN": -25.5, "PBEsol": -27.7, "RPBE": -22.8, "spread": 4.9}}}}, "structures": {"of": "Rh in place of Ru, with one Ru vacancy, at the boundary, relaxed in r²SCAN", "cell_A": [[6.7603, -4.8633, 0.0], [6.7603, 4.8633, 0.0], [0.0, 0.0, 28.8611]], "boundary_at_z_A": 14.43, "symbols": "Ru Ru Ru Ru Ru Ru Ru Ru Ru Ru Ru Ru Ru Ru Ru Ru Ru Ru Ru Ru Ru Ru Ru Ru Ru Ru Ru Ru Ru Ru Ru Ru Ru Ru Ru Ru Ru Ru Ru Ru Ru Ru Ru Ru Ru Ru Ru Ru Ru Ru Ru Ru Ru Ru Ru Ru Ru Ru Ru Ru Ru Ru Ru Ru Ru Ru Ru Ru Ru Ru Ru Ru Ru Ru Ru Ru Ru Ru Ru Ru Ru Ru Ru Ru Ru Ru Ru Ru Ru Ru Ru Ru Ru Ru Ru Ru Ru Ru Ru Ru Ru Ru Ru Ru Ru Ru Ru Ru Ru Ru Ru Ru Ru Ru Ru Ru Ru Ru Ru Ru Ru Ru Ru Ru Ru Ru Ru Ru Ru Ru Ru Ru Ru Ru Ru Ru Ru Ru Rh", "lowest_form_A": [[2.03, 2.2, 0.0], [0.68, 4.43, 0.0], [0.68, 0.77, 1.88], [0.68, 0.77, 26.98], [4.73, 2.2, 0.0], [3.38, 4.43, 0.0], [3.38, 0.77, 1.88], [3.38, 0.77, 26.98], [7.44, 2.2, 0.0], [6.08, 4.43, 0.0], [6.08, 0.77, 1.88], [6.08, 0.77, 26.98], [10.14, 2.2, 0.0], [8.79, 4.43, 0.0], [8.79, 0.77, 1.88], [8.79, 0.77, 26.98], [12.84, 2.2, 0.0], [11.49, 4.43, 0.0], [11.49, 0.77, 1.88], [11.49, 0.77, 26.98], [0.67, 3.35, 2.28], [2.03, 1.86, 3.98], [-0.68, 4.47, 4.3], [0.67, 2.98, 6.03], [2.03, 0.74, 6.37], [-0.68, 4.11, 8.09], [0.67, 1.86, 8.44], [2.02, 0.38, 10.15], [-0.67, 2.99, 10.48], [0.67, 4.08, 12.57], [-0.61, 2.65, 14.45], [0.67, 4.08, 16.29], [0.67, 1.5, 16.59], [-0.67, 2.98, 18.37], [2.02, 0.38, 18.71], [0.67, 1.86, 20.42], [-0.68, 4.11, 20.78], [2.03, 0.74, 22.49], [0.68, 2.98, 22.83], [-0.68, 4.47, 24.56], [2.03, 1.85, 24.88], [0.67, 3.34, 26.58], [3.38, 3.35, 2.28], [4.73, 1.85, 3.98], [2.03, 4.47, 4.3], [3.38, 2.98, 6.03], [4.73, 0.74, 6.38], [2.03, 4.11, 8.09], [3.38, 1.87, 8.43], [4.73, 0.38, 10.15], [2.02, 2.99, 10.48], [3.37, 1.49, 12.16], [3.38, 4.09, 12.55], [1.96, 2.65, 14.45], [3.35, 0.43, 14.43], [3.38, 4.09, 16.31], [3.37, 1.5, 16.7], [2.01, 2.98, 18.37], [4.73, 0.38, 18.71], [3.38, 1.87, 20.43], [2.03, 4.11, 20.78], [4.73, 0.74, 22.48], [3.38, 2.98, 22.83], [2.03, 4.47, 24.56], [4.73, 1.85, 24.88], [3.38, 3.34, 26.58], [6.08, 3.34, 2.28], [7.44, 1.86, 3.99], [4.73, 4.47, 4.3], [6.08, 2.98, 6.03], [7.43, 0.74, 6.38], [4.74, 4.12, 8.1], [6.08, 1.87, 8.43], [7.43, 0.38, 10.15], [4.75, 3.0, 10.5], [6.08, 1.5, 12.17], [6.09, 4.08, 12.57], [4.75, 2.68, 14.43], [6.05, 0.41, 14.43], [6.09, 4.1, 16.3], [6.08, 1.51, 16.69], [4.74, 3.01, 18.37], [7.43, 0.38, 18.72], [6.08, 1.87, 20.43], [4.73, 4.11, 20.77], [7.43, 0.74, 22.48], [6.08, 2.98, 22.84], [4.73, 4.47, 24.56], [7.44, 1.86, 24.88], [6.08, 3.34, 26.58], [8.79, 3.34, 2.28], [10.14, 1.86, 3.98], [7.44, 4.47, 4.3], [8.79, 2.98, 6.03], [10.14, 0.74, 6.38], [7.44, 4.11, 8.07], [8.78, 1.87, 8.43], [10.14, 0.38, 10.15], [7.43, 2.99, 10.47], [8.79, 1.5, 12.17], [8.78, 4.08, 12.57], [7.43, 2.65, 14.43], [8.81, 0.41, 14.43], [8.78, 4.1, 16.3], [8.78, 1.51, 16.69], [7.43, 2.99, 18.39], [10.13, 0.38, 18.71], [8.78, 1.87, 20.43], [7.43, 4.11, 20.79], [10.14, 0.74, 22.48], [8.79, 2.98, 22.84], [7.44, 4.47, 24.56], [10.14, 1.85, 24.88], [8.79, 3.34, 26.58], [11.49, 3.35, 2.28], [12.84, 1.86, 3.98], [10.14, 4.47, 4.3], [11.49, 2.98, 6.03], [12.84, 0.74, 6.37], [10.14, 4.12, 8.1], [11.49, 1.87, 8.43], [12.85, 0.38, 10.15], [10.12, 3.0, 10.5], [11.5, 1.49, 12.16], [11.49, 4.09, 12.54], [10.12, 2.68, 14.43], [11.52, 0.43, 14.43], [11.49, 4.09, 16.31], [11.5, 1.5, 16.7], [10.12, 3.01, 18.37], [12.85, 0.38, 18.71], [11.49, 1.87, 20.43], [10.14, 4.11, 20.77], [12.84, 0.74, 22.49], [11.49, 2.98, 22.83], [10.14, 4.47, 24.56], [12.84, 1.85, 24.88], [11.49, 3.34, 26.58], [0.68, 1.49, 12.29]], "top_of_the_easiest_route_A": [[2.03, 2.2, 0.0], [0.68, 4.43, 0.0], [0.68, 0.77, 1.88], [0.68, 0.77, 26.98], [4.73, 2.2, 0.0], [3.38, 4.43, 0.0], [3.38, 0.77, 1.88], [3.38, 0.77, 26.98], [7.44, 2.2, 0.0], [6.08, 4.43, 0.0], [6.08, 0.77, 1.88], [6.08, 0.77, 26.98], [10.14, 2.2, 0.0], [8.79, 4.43, 0.0], [8.79, 0.77, 1.88], [8.79, 0.77, 26.98], [12.84, 2.2, 0.0], [11.49, 4.43, 0.0], [11.49, 0.77, 1.88], [11.49, 0.77, 26.98], [0.67, 3.34, 2.28], [2.03, 1.85, 3.98], [-0.68, 4.46, 4.3], [0.68, 2.97, 6.03], [2.02, 0.73, 6.36], [-0.7, 4.09, 8.1], [0.67, 1.85, 8.42], [2.04, 0.35, 10.12], [-0.68, 2.97, 10.47], [0.67, 4.08, 12.55], [-0.67, 2.69, 14.48], [0.74, 0.43, 14.42], [0.65, 4.16, 16.34], [0.68, 1.54, 16.69], [-0.7, 3.04, 18.37], [2.04, 0.41, 18.72], [0.67, 1.89, 20.43], [-0.68, 4.14, 20.77], [2.02, 0.76, 22.49], [0.68, 3.0, 22.84], [-0.68, 4.48, 24.56], [2.03, 1.86, 24.88], [0.67, 3.35, 26.58], [3.38, 3.34, 2.28], [4.73, 1.85, 3.98], [2.03, 4.46, 4.3], [3.38, 2.96, 6.03], [4.73, 0.73, 6.37], [2.02, 4.08, 8.08], [3.38, 1.84, 8.43], [4.72, 0.35, 10.13], [2.06, 2.98, 10.45], [3.39, 1.01, 13.44], [3.37, 3.9, 12.59], [1.98, 2.79, 14.54], [3.38, 4.14, 16.32], [3.38, 1.51, 16.56], [2.04, 3.01, 18.37], [4.72, 0.41, 18.72], [3.38, 1.89, 20.43], [2.02, 4.13, 20.78], [4.73, 0.76, 22.49], [3.38, 3.0, 22.83], [2.03, 4.48, 24.56], [4.73, 1.86, 24.88], [3.38, 3.35, 26.58], [6.08, 3.34, 2.28], [7.44, 1.84, 3.98], [4.73, 4.46, 4.3], [6.08, 2.97, 6.03], [7.43, 0.72, 6.38], [4.74, 4.09, 8.09], [6.08, 1.85, 8.42], [7.44, 0.35, 10.14], [4.69, 2.96, 10.47], [6.02, 1.47, 12.15], [6.09, 4.05, 12.56], [4.78, 2.8, 14.54], [6.01, 0.43, 14.41], [6.1, 4.16, 16.33], [6.07, 1.54, 16.69], [4.72, 3.0, 18.37], [7.44, 0.41, 18.72], [6.08, 1.89, 20.43], [4.73, 4.13, 20.78], [7.43, 0.76, 22.48], [6.08, 3.0, 22.84], [4.73, 4.48, 24.56], [7.44, 1.86, 24.88], [6.08, 3.35, 26.58], [8.79, 3.34, 2.28], [10.14, 1.85, 3.98], [7.44, 4.46, 4.3], [8.78, 2.97, 6.02], [10.14, 0.72, 6.38], [7.45, 4.1, 8.1], [8.79, 1.84, 8.42], [10.14, 0.33, 10.16], [7.44, 2.96, 10.48], [8.79, 1.45, 12.13], [8.75, 3.97, 12.54], [7.42, 2.68, 14.47], [8.78, 0.46, 14.42], [8.78, 4.12, 16.32], [8.79, 1.54, 16.71], [7.45, 3.04, 18.37], [10.14, 0.4, 18.73], [8.79, 1.89, 20.44], [7.44, 4.13, 20.77], [10.14, 0.76, 22.49], [8.79, 3.0, 22.84], [7.44, 4.48, 24.56], [10.14, 1.86, 24.88], [8.79, 3.35, 26.58], [11.49, 3.34, 2.28], [12.84, 1.84, 3.98], [10.14, 4.46, 4.3], [11.5, 2.97, 6.02], [12.85, 0.72, 6.37], [10.13, 4.08, 8.07], [11.48, 1.84, 8.42], [12.83, 0.35, 10.14], [10.14, 2.98, 10.46], [11.49, 1.44, 12.13], [11.53, 3.96, 12.54], [10.13, 2.73, 14.42], [11.5, 0.47, 14.41], [11.48, 4.12, 16.32], [11.49, 1.54, 16.7], [10.14, 3.02, 18.4], [12.84, 0.41, 18.72], [11.49, 1.89, 20.44], [10.14, 4.14, 20.79], [12.84, 0.76, 22.49], [11.49, 3.0, 22.84], [10.14, 4.49, 24.56], [12.84, 1.86, 24.88], [11.49, 3.35, 26.58], [0.74, 1.48, 12.15]]}, "run_times": ["search for forms and paths on the learned potential PET-MAD, 16 runs (95 to 140 atoms): 2 to 2,223 s each on 8 vCPUs (AMD EPYC, Intel Xeon).", "search for forms and paths on the learned potential PET-MAD, 2 runs (139 to 141 atoms): 558 to 2,769 s each on 16 vCPUs (Intel Xeon).", "force constants on the learned potential PET-MAD, from which DFT's optimiser starts, 16 runs (139 to 140 atoms): 34 to 210 s each on 8 vCPUs (AMD EPYC, Intel Xeon).", "r²SCAN relaxations of forms, paths and saddles in the DFT code, 17 runs (139 to 140 atoms): 16 to 171 s each on one H100.", "r²SCAN single point, with a search for lower electronic states, in the DFT code, 17 runs (139 to 140 atoms): 47 to 57 s each on one H100.", "PBEsol stresses of the perfect crystal, for its lattice, in the DFT code (2 atoms): 13 s on 16 vCPUs (AMD EPYC).", "PBEsol single point, with a search for lower electronic states, in the DFT code, 7 runs (139 to 140 atoms): 24 to 35 s each on one H100.", "RPBE stresses of the perfect crystal, for its lattice, in the DFT code (2 atoms): 13 s on 16 vCPUs (AMD EPYC).", "RPBE single point, with a search for lower electronic states, in the DFT code, 7 runs (139 to 140 atoms): 23 to 30 s each on one H100.", "r²SCAN single point, with a search for lower electronic states, in the DFT code (140 atoms): 725 s on 16 vCPUs (AMD EPYC).", "PBEsol single point, with a search for lower electronic states, in the DFT code (140 atoms): 348 s on 16 vCPUs (AMD EPYC).", "RPBE single point, with a search for lower electronic states, in the DFT code (140 atoms): 343 s on 16 vCPUs (AMD EPYC).", "r²SCAN relaxations of forms, paths and saddles in the DFT code, 9 runs (95 to 96 atoms): 211 to 660 s each on 8 vCPUs (AMD EPYC 9755).", "r²SCAN single point, with a search for lower electronic states, in the DFT code, 9 runs (95 to 96 atoms): 676 to 1,341 s each on 8 vCPUs (AMD EPYC, AMD EPYC 9755).", "PBEsol single point, with a search for lower electronic states, in the DFT code, 4 runs (95 to 96 atoms): 238 to 681 s each on 8 vCPUs (AMD EPYC, AMD EPYC 9755).", "RPBE single point, with a search for lower electronic states, in the DFT code, 4 runs (95 to 96 atoms): 251 to 671 s each on 8 vCPUs (AMD EPYC, AMD EPYC 9755)."]}